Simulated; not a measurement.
{"title": "The binding of Ti–H pairs in RuAl", "host": {"structure": "CsCl type", "space_group": "Pm-3m (221)", "sites_in_the_supercell": 108, "its_shortest_side_Å": 12.7}, "method": "Plane-wave PAW DFT in VASP 6.6.1, at 0 K and with no zero-point energy, in one periodic supercell of the ideal crystal. The learned potential PET-MAD proposed starts, and r²SCAN relaxed them. PBEsol and RPBE are single points on those structures, scaled to each one's own volume, and might themselves prefer others. All three share r²SCAN's corrections for a denser k-mesh and for elastic images. Relaxations were at a fixed lattice, at 420 eV on a 2×2×2 Γ-centred mesh. The pairs' began shaken, and any symmetry that they nearly ended with was then made exact. The guests' values are from final single points at 500 eV, on a 4×4×4 Γ-centred mesh, with Gaussian smearing of 0.2 eV extrapolated to none. The denser mesh is 5×5×5 Γ-centred, with r²SCAN's density held, so VASP warns of its stress and forces, which aren't used. The potential relaxed 38 placings of the pair, and r²SCAN 5 of those: the nearest few, and the potential's lowest. So a lower form, or a bound one further apart, can have been missed. Of the forms that the potential's lowest led to, 1 lay over 0.12 eV above r²SCAN's lowest at the relaxations' settings, and went no further. Sites are compared without the correction for images, in the limit where the host is rich in Ru, and another composition can favour another site. Alone, Ti was first relaxed without spin, and then given a starting moment in the final point. No lone moment over 0.15 μB lasted, and the pairs ran without spin. A run with spin began with a few cycles of PBEsol+U, which aren't meant to converge, so that its moments started full. No value has a U.", "definitions": "A binding energy is the total energy of the two lone guests' cells, less that of the pair's cell and the perfect one, so it's positive where they attract. It's corrected for each cell's elastic energy with its periodic images, by point dipoles in an anisotropic continuum, from r²SCAN's stresses and stiffness in all three methods. Each guest is on the site that r²SCAN found lowest for it alone, of those listed as tried, and may shift in a pair. Only the lowest place of each sort is given, and another, such as a second kind of void, can lie within 0.03 eV. The host lacks only the atoms that the guests replace. No further vacancy, antisite or third guest takes part, and nothing precipitates, though any of those may lie far lower. Spins are collinear, with no spin–orbit coupling. A relaxation volume is that by which the free crystal would swell, and a moment is that in the atom's own sphere. A guest's neighbours are the host's atoms up to 0.35 Å beyond its nearest. A lone guest's offset of under 0.1 Å from its site may only be left from a shaken start.", "lab_check": "Pairs in compounds haven't been checked against measurements.", "known_errors": "The cell's size is probably the largest error. Going from 108 to 256 atoms moved r²SCAN's binding energy of the closest pair by 0.004 eV (2%) for Al–Al in Cu and 0.005 (10%) for Cu–Cu in Al, but by 0.08 (48%) for Ti–O in Al, whose greatest fell by 0.06 (60%). So one of under about 0.1 eV may be the cell's, even where the methods agree. Relaxing at the coarser settings can leave 0.02 eV, which is 20% of a weak binding of 0.1 eV. In five cases, denser meshes moved r²SCAN's by up to 0.024 eV (at most 14% of a case's largest), and the other two methods', with the shared correction, by up to 0.04 (at most 42%). In two, a higher cutoff with harder datasets moved them by up to 0.008 eV (5%). Those tests moved a lone guest's relaxation volume by up to 1.3 Å³ (20%). A harder search with the same potential, from another seed, found no lower pair in 6 of 6 cases. All these tests were in Al or Cu, but for one of the self-consistent mesh in Mo. Halving the smearing moves a binding energy by 0.005 eV on average (5% of a weak one), and by up to 0.025. No second code has repeated these values.", "host's_volume_per_atom_Å³": {"r²SCAN": 13.27, "PBEsol": 13.19, "RPBE": 13.78}, "lone_guests_in_r²SCAN": {"Ti": {"site": "in place of Al", "other_sites_tried_eV_above_it": {"in place of Ru": 2.06}, "neighbours_Å": "8 Ru at 2.61", "off_its_site_Å": 0.0, "Bader_charge": 1.47, "moment_μB": 0.0, "relaxation_volume_Å³": 2.4, "principal_elastic_dipoles_eV": [3.4, 3.4, 3.4]}, "H": {"site": "between the sites", "other_sites_tried_eV_above_it": {"off-centre in a vacancy of Al": 2.38, "off-centre in a vacancy of Ru": 1.25}, "neighbours_Å": "2 Ru at 1.67, 2 Al at 1.84", "Bader_charge": -0.52, "relaxation_volume_Å³": 3.1, "principal_elastic_dipoles_eV": [3.9, 4.2, 4.7]}}, "pairs": [{"distance_Å": 1.9, "binding_energy_eV": {"r²SCAN": 0.149, "PBEsol": 0.145, "RPBE": 0.143}, "of_which_the_corrections_eV": {"for_images": 0.005, "to_the_densest_mesh": 0.002}, "r²SCAN": {"shared_neighbours": 2, "change_in_relaxation_volume_Å³": 0.1, "host's_largest_move_Å": 0.11, "Ti": {"neighbours_Å": "2 Ru at 2.54, 2 Ru at 2.59, 2 Ru at 2.63, 2 Ru at 2.73", "off_its_site_Å": 0.11, "Bader_charge": 1.47}, "H": {"neighbours_Å": "2 Ru at 1.68, 1 Al at 1.82", "Bader_charge": -0.47}}}, {"distance_Å": 3.47, "binding_energy_eV": {"r²SCAN": 0.003, "PBEsol": 0.0, "RPBE": 0.001}, "of_which_the_corrections_eV": {"for_images": 0.004, "to_the_densest_mesh": -0.001}, "r²SCAN": {"shared_neighbours": 1, "change_in_relaxation_volume_Å³": 0.0, "host's_largest_move_Å": 0.12, "Ti": {"neighbours_Å": "1 Ru at 2.59, 2 Ru at 2.60, 5 Ru at 2.61", "off_its_site_Å": 0.02, "Bader_charge": 1.47}, "H": {"neighbours_Å": "2 Ru at 1.67, 1 Al at 1.83, 1 Al at 1.84", "Bader_charge": -0.52}}}], "greatest_binding_energy_of_these_eV": {"r²SCAN": 0.149, "PBEsol": 0.145, "RPBE": 0.143}, "the_methods'_agreement": {"the_closest_form": "attracts in r²SCAN, PBEsol and RPBE", "each_method's_lowest_form": "attracts in r²SCAN, PBEsol and RPBE", "methods_that_prefer_another_form_than_r²SCAN's_by_over_0.02_eV": "none"}, "pairing_constant": {"about": "The number of pairs over the product of the lone guests' numbers, all three counted per host atom, in a dilute solution at equilibrium. It's summed over the listed forms that bind, each by its number of orientations, and has no vibrational or magnetic entropy, so it's good only to an order of magnitude at best. It's less sure where a lone guest rattles on its site, as F does in Cu, whose 24 orientations could as well count as one. The guests may not move fast enough to reach it.", "log10_at_100_°C": {"r²SCAN": 2.6, "PBEsol": 2.6, "RPBE": 2.5}, "log10_at_400_°C": {"r²SCAN": 1.8, "PBEsol": 1.7, "RPBE": 1.7}}, "atoms_near_r²SCAN's_lowest_pair_Å": "Ti 0.00 0.00 0.00; H 0.00 -0.96 1.63; Ru -1.56 -1.58 1.60; Ru 1.56 -1.58 1.60; Al 0.00 0.00 3.17; Ru 1.51 1.46 -1.42; Ru -1.51 1.46 -1.42; Al 0.00 -3.06 3.10; Ru -1.51 -1.56 -1.41; Ru 1.51 -1.56 -1.41; Al 0.00 -3.05 0.08; Ru -1.50 1.44 1.60; Ru 1.50 1.44 1.60; Al 0.00 -0.06 -2.90; Al 0.00 2.93 0.10; Al 2.99 -0.05 0.09; Al -2.99 -0.05 0.09; Ru 1.49 -1.55 4.57; Ru -1.49 -1.55 4.57", "run_times": ["a reference's energy against its size, by r²SCAN in VASP, 3 runs (2 to 4 atoms): 88 to 187 s each on 32 vCPUs (AMD EPYC).", "a reference's energy against its size, by PBEsol in VASP (2 atoms): 73 s on 32 vCPUs (AMD EPYC).", "a reference's energy against its size, by RPBE in VASP (2 atoms): 58 s on 32 vCPUs (Intel Xeon).", "a relaxation by r²SCAN at the quick settings, in VASP, 15 runs (108 to 109 atoms): 2,257 to 10,395 s each on 32 vCPUs (AMD EPYC, Intel Xeon).", "the strained host, for its stiffness, by r²SCAN in VASP, 6 runs (2 atoms): 704 to 907 s each on 32 vCPUs (AMD EPYC, Intel Xeon).", "tests of the perfect cell for a distortion and a moment, by r²SCAN in VASP (108 atoms): 12,940 s on 32 vCPUs (AMD EPYC).", "a single point by r²SCAN at the final settings, and on a denser mesh with its density held, in VASP, 9 runs (108 to 109 atoms): 2,471 to 19,684 s each on 32 vCPUs (AMD EPYC, Intel Xeon).", "a search with the learned potential PET-MAD, 9 runs: 24 to 174 s each on 8 vCPUs (AMD EPYC, Intel Xeon).", "a single point by PBEsol at the final settings, in VASP, 5 runs (108 to 109 atoms): 596 to 5,614 s each on 32 vCPUs (AMD EPYC).", "a single point by RPBE at the final settings, in VASP, 5 runs (108 to 109 atoms): 871 to 5,252 s each on 32 vCPUs (AMD EPYC, Intel Xeon)."]}